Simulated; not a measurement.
{"formula": "Y8S11", "space_group": "Cmcm", "property": "orbital make-up of the electronic states", "method": {"name": "r²SCAN, with Löwdin's projections of the states", "program": "our DFT code", "known_error": "In our tests on 61 crystals, our DFT code and VASP agreed within 0.05 eV on a centre and 1 point on a share nine times in ten, but another choice of orbitals often changes a share by 10 to 60% of itself, and typically moves a centre by 0.1 eV, or by 0.3 for an early metal's d and 0.7 for a metal's p."}, "notes": ["Our DFT code projects the states on free atoms' orbitals, made orthogonal by Löwdin's method, and our own script averages over energy, so counts and shares are approximate.", "A shell's centre is the mean energy of the middle 80% of its filled states, over all its element's atoms, and its marks are the means around their 10% and 90% points. Its count includes its share of the bonds, so a formally empty shell has one too.", "Energies are from the Fermi level, and states are counted down to −17 eV. A shell may have gaps between its marks, so its centre is a mean and needn't be a level. Weight in a distant band can pull a mark far out, and the centre too.", "Densities of states are of both spins, and are converged to about 5%, except beside narrow peaks and in dips. Those at the Fermi level are averaged over about 0.1 eV, so beside a steep edge they take in its tail.", "The rest of the states lies in shells that aren't named, such as most elements' outer s, or in no orbital, as between the atoms. Most metals' empty p shells aren't projected on, so their neighbours' counts and shares take in part of that weight.", "The d shell of Y is wide enough to take in part of the neighbours' states, so its weight in the filled states and at the Fermi level can be too high."], "structure": {"cell": {"a": 3.809, "b": 12.891, "c": 35.456}, "sites": [["Y", "4a", 0, 0, 0], ["Y", "4c", 0, 0.4897, 0.25], ["Y", "8f", 0, 0.0194, 0.6328], ["Y", "8f", 0, 0.2394, 0.1829], ["Y", "8f", 0, 0.2577, 0.558], ["S", "4c", 0, 0.1417, 0.25], ["S", "8f", 0, 0.0903, 0.0685], ["S", "8f", 0, 0.1155, 0.7033], ["S", "8f", 0, 0.3349, 0.1117], ["S", "8f", 0, 0.3534, 0.0162], ["S", "8f", 0, 0.3976, 0.663]], "relaxed_in": "r²SCAN", "starting_structure": "a guess, made by putting other elements into another crystal's structure, and relaxing or resizing it with learned potentials"}, "values": {"filled_shells": {"Y 4d": {"electrons_per_atom": 1.8, "centre_eV": null, "lower_mark_eV": null, "upper_mark_eV": -1.7}, "S 3p": {"electrons_per_atom": 4.8, "centre_eV": -4.63, "lower_mark_eV": -6.0, "upper_mark_eV": -3.4}}, "states_at_the_fermi_level_per_eV_per_atom": 0.15, "mean_states_per_eV_per_atom_in_ranges_from_the_fermi_level": {"−1.5 to 0 eV": 0.07, "−0.3 to 0 eV": 0.11, "0 to 0.3 eV": 0.31, "0 to 1.5 eV": 0.55}, "shares_at_the_fermi_level_percent": {"Y 4d": 84, "S 3p": 9, "the rest": 7}, "states_at_the_fermi_level_per_eV_per_atom_of_its_element": {"Y 4d": 0.29, "S 3p": 0.024}}, "ground_state": {"method": "r²SCAN", "program": "our DFT code", "energy_above_hull_meV_per_atom": 4, "magnetic_order": "none"}, "notes_on_the_results": {"notes": ["Part of Y 4d lies far down, among the s bands, which pull its lower mark down to −13.3 eV, and can pull its centre too, which comes out at −5.46 eV, so neither is given as a value.", "Within 1.5 eV of the Fermi level the density of states, per eV and atom and averaged over about 0.1 eV, is highest (1.03) at the upper end of that range. Unaveraged, it is under 0.002, as in a gap or a very light band, from about −2.58 to −1.28 eV.", "The remaining notes are on the crystal's structure and ground state.", "The ground state's Fermi level lies about 1.3 eV above a gap of about 1.3 eV, with 4 electrons between them for every 38 atoms."]}, "run_times": {"this_property": ["Our DFT code, r²SCAN single point with density of states (38 atoms, 300 k-points, 972-point k-mesh for the density of states): 50 min on 16 vCPUs (Intel Xeon)."]}}